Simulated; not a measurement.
{"material": "Fm-3m HfN(100) on Fddd Sc₂S₃(001)", "family": "metals on semiconductors and insulators", "design": {"substrate": "Sc2S3", "film": "HfN", "fit": 1}, "method": "One abrupt interface between two stoichiometric slabs in vacuum, at 0 K, with the film strained to the substrate. Indices are on the axes of each space group's standard setting. Each crystal was relaxed beforehand in r²SCAN+rVV10 in VASP. The learned potential PET-MAD ranked its faces and endings, and with D3 chose the arrangement, and but for magnetic metals and some other magnets set the film's thinning and inner displacements and each slab's far face, which DFT holds as they are. r²SCAN+rVV10 in our DFT code (PAW, 480 eV, dipole correction) relaxed up to 6 Å on each side of the interface, and the same atoms of each slab alone, for up to three pairs of endings. The values are those of the pair with the highest work of separation less the cost of its two cuts, which is the potential's less what the bare slabs gain in DFT. Band edges are those of the unstrained bulk crystals in HSE06, plus any spin–orbit shift from r²SCAN in VASP, lined up by the atoms' potentials in each slab's middle, and followed to the interface along any field there.", "check_against_measurements": {"summary": "The barriers were compared with published measurements on 249 pairs, whatever face was measured and with a pair's two barriers related by its measured gap, and were 0.45 eV off for electrons and 0.53 for holes (root mean square), with the largest misses on wide gaps. Their differences between two substrates under one metal beat predicting none, though for electrons only narrowly without the gaps of over 5 eV, but those between two metals on one substrate didn't: they were 0.44 eV off against 0.38, though 70% of those measured at 0.2 eV or more had the right sign. The works were compared with those of 62 pairs, mostly from liquid drops on ceramics or glass and then raised by 28% (the median by which the solid metals' calculated surface energies exceed their liquids' measured surface tensions), and were 0.76 J/m² too high on average, most of all on nitrides, SiC and diamond, and their differences were worse than predicting none (1.04 against 0.54 J/m²). The dipole is unchecked. Where two metals' barriers were calculated to differ by 0.65 eV or more, the measured difference was typically a third of that, so a ranking of metals is the calculation's, and may not hold in real contacts. The 25 electron barriers that were calculated at 0.6 eV or less, with 1.5 eV or more for holes, were 0.5 eV too low on average. About a fifth of the library was added after this comparison: most of its magnets, ordered alloys and semimetals, every crystal of over 24 atoms, and those with Pr, Nd or a noble gas. Eleven electron barriers with those metals, seven of them Cr's, were then 0.77 eV off, or 0.43 without Cr on BN, which was 2.2 eV too low. Three more were stopped unfinished.", "properties": {"electron barrier": {"bar": "missed, with an error in a change of substrate of 0.63 eV, against a bar of 0.40 and 1.31 for predicting no change", "least_change_taken_as_resolved": "0.65 eV"}, "hole barrier": {"bar": "missed, with an error in a change of substrate of 0.80 eV, against a bar of 0.40 and 1.71 for predicting no change", "least_change_taken_as_resolved": "0.8 eV"}}, "failed": {"a barrier's change between two metals on one substrate": "an error of 0.44 eV, against a bar of 0.40 and 0.38 for predicting no change", "work of separation": "an error in a change of 1.04 J/m², against a bar of 0.45 and 0.54 for predicting no change"}}, "known_limit": "Against measurements of liquid metals on crystals with a gap, this method's works of separation did worse than predicting no change. They are those of ideal, clean faces, and can be many times the measured ones, above all on diamond, SiC and nitrides. Our DFT code often warns that a k-mesh, which is shifted off Γ, lacks the crystal's symmetry. For 107 bulk crystals with that warning, the HSE06 gaps were within 0.1 eV of VASP's. Its effect on the slabs is untested.", "warnings": ["Nothing tests how far the two crystals would react in time, or whether this interface could be grown. Other faces, endings or oxygen contents can give very different values."], "caution": "Some of these results are doubtful; see the notes after them.", "substrate": {"formula": "Sc2S3", "space_group": "Fddd", "lattice_lengths_A": [7.385, 10.382, 22.053], "face": "(001)", "cells_in_the_ending": 1, "outer_planes_before_relaxing": "ScS₂, Sc₂S₂ at 1.8 Å", "on_the_relaxed_bare_face": "each element's outermost atom lies at a depth of 0.0 Å for S and 0.3 Å for Sc", "hse06_gap_eV": 1.93, "r2scan_rvv10_gap_without_spin_orbit_coupling_eV": 1.31, "spin_orbit_coupling_included": false, "bare_ionisation_energy_eV": 6.01, "bare_electron_affinity_eV": 4.08}, "film": {"formula": "HfN", "space_group": "Fm-3m", "lattice_lengths_A": [4.514, 4.514, 4.514], "face": "(100)", "cells_in_the_ending": 1, "outer_planes_before_relaxing": "HfN, HfN at 2.3 Å", "on_the_relaxed_bare_face": "each element's outermost atom lies at a depth of 0.0 Å for N and 0.2 Å for Hf", "note": "The lattice lengths are the unstrained crystal's, and the bare levels the strained film's.", "bare_work_function_eV": 2.2}, "fit": "11 cells of HfN(100) on 3 of Sc₂S₃(001), with [013] along [100], in 115.0 Å² and 252 atoms; the film is strained by +4.5% and −1.8% in the plane and −0.3% along its normal", "values": {"electron_barrier_eV": 0.2, "hole_barrier_eV": 1.73, "work_of_separation_J_per_m2": 1.28, "shortest_distance_across_A": 2.38, "interface_dipole_eV": -2.07}, "standard_errors": {"electron_barrier_eV": 0.2, "hole_barrier_eV": 0.2, "interface_dipole_eV": 0.2}, "definitions": {"electron_barrier_eV": "The substrate's conduction edge less the Fermi level.", "hole_barrier_eV": "The Fermi level less the substrate's valence edge.", "work_of_separation_J_per_m2": "The energy to part the interface into two relaxed slabs, with the film still strained.", "shortest_distance_across_A": "The shortest distance between an atom of the substrate and one of the film.", "interface_dipole_eV": "How far joining raises the film's levels against the substrate's, from where a common vacuum level puts them.", "standard_errors": "Rough allowances for tied endings, a field in a slab, charge in r²SCAN's bands or a semimetal's gap on the k-mesh. They aren't statistical, and leave out the method's own error."}, "search": ["the learned potential PET-MAD, with D3's dispersion, relaxed 32 placings, and has a work of separation of 1.28 J/m² for this one", "Sc₂S₃ ends, before relaxing and in one cell of its face, in ScS₂, Sc₂S₂ at 1.8 Å", "HfN ends, before relaxing and in one cell of its face, in HfN, HfN at 2.3 Å"], "other_endings": [], "bonding": "shortest distance across 2.38 Å (N–Sc, the film's atom first); contacts within 1.17 times their covalent radii and 0.7 Å of both atoms' shortest: N–Sc 1.7 per nm² at 2.38–2.39 Å, Hf–S 5.2 per nm² at 2.59–2.72 Å, Hf–Sc 1.7 per nm² at 3.29 Å", "structure": {"cell_A": [[-4.281, 6.018, 0.0], [-10.55, -12.036, 0.0], [0.0, 0.0, 48.0]], "symbols": "Sc S S Sc S S Sc S S Sc Sc S S Sc S S Sc S S Sc Sc S S Sc S S Sc S S Sc Sc S S Sc S S Sc S S Sc Sc S S Sc S S Sc S S Sc Sc S S Sc S S Sc S S Sc Sc S S Sc S S Sc S S Sc Sc S S Sc S S Sc S S Sc Sc S S Sc S S Sc S S Sc Sc S S Sc S S Sc S S Sc Sc S S Sc S S Sc S S Sc Sc S S Sc S S Sc S S Sc Hf N Hf N Hf N Hf N Hf N Hf N Hf N Hf N Hf N Hf N Hf N Hf N Hf N Hf N Hf N Hf N Hf N Hf N Hf N Hf N Hf N Hf N Hf N Hf N Hf N Hf N Hf N Hf N Hf N Hf N Hf N Hf N Hf N Hf N Hf N Hf N Hf N Hf N Hf N Hf N Hf N Hf N Hf N Hf N Hf N Hf N Hf N Hf N Hf N Hf N Hf N Hf N Hf N Hf N Hf N Hf N Hf N Hf N Hf N Hf N Hf N Hf N Hf N Hf N Hf N Hf N", "substrate_atoms": 120, "positions_from_the_learned_potential_A": [[-4.23, -3.0, 7.27], [-2.26, -1.59, 7.01], [-6.2, -4.43, 7.01], [-5.33, 3.01, 8.75], [-7.46, 1.5, 8.88], [-5.29, -1.5, 8.88], [-3.19, 0.0, 8.78], [-6.33, -4.45, 10.61], [-2.13, -1.57, 10.61], [-4.23, -3.01, 10.73], [-5.33, 3.01, 12.49], [-5.3, -1.57, 12.55], [-7.44, 1.57, 12.55], [-6.37, 0.0, 14.28], [-2.08, -1.55, 14.33], [-6.38, -4.47, 14.33], [-4.23, -3.01, 14.39], [-7.38, 1.48, 16.12], [-5.36, -1.48, 16.12], [-5.33, 3.01, 16.18], [-6.37, 0.0, 18.0], [-6.41, -4.49, 18.06], [-2.05, -1.53, 18.06], [-5.27, -6.02, 19.8], [-5.33, -1.46, 19.85], [-7.41, 1.46, 19.85], [-7.42, -3.01, 19.9], [-2.12, -1.44, 21.63], [-6.34, -4.58, 21.63], [-6.37, 0.0, 21.69], [-9.56, -0.0, 23.39], [-7.53, 1.58, 23.53], [-5.34, -1.34, 23.6], [-4.38, -2.91, 25.3], [-6.39, -4.57, 25.26], [-2.29, -1.4, 25.52], [-6.43, 0.21, 25.3], [-5.51, -1.24, 27.13], [-7.79, 1.65, 27.17], [-3.43, 0.17, 27.13], [-12.69, -9.02, 7.27], [-10.72, -7.61, 7.01], [-4.11, 1.59, 7.01], [-9.51, -9.03, 8.75], [-1.09, 1.5, 8.88], [-13.75, -7.52, 8.88], [-11.65, -6.02, 8.78], [-4.24, 1.57, 10.61], [-10.59, -7.59, 10.61], [-2.14, 3.01, 10.73], [-9.51, -9.03, 12.49], [-3.21, 4.45, 12.55], [-11.62, -10.47, 12.55], [-0.0, 0.0, 14.28], [-10.54, -7.57, 14.33], [-4.29, 1.55, 14.33], [-2.14, 3.01, 14.39], [-11.56, -10.55, 16.12], [-3.27, 4.54, 16.12], [-9.51, -9.03, 16.18], [-0.0, 0.0, 18.0], [-4.32, 1.53, 18.06], [-10.51, -7.54, 18.06], [-3.19, 0.0, 19.8], [-3.24, 4.56, 19.85], [-1.04, 1.46, 19.85], [-5.33, 3.01, 19.9], [-10.58, -7.46, 21.63], [-4.26, 1.44, 21.63], [-0.0, 0.0, 21.69], [-3.19, 0.02, 23.48], [-1.07, 1.44, 23.63], [-13.76, -7.44, 23.64], [-12.69, -9.02, 25.32], [-4.3, 1.63, 25.35], [-10.54, -7.64, 25.36], [-0.01, 0.01, 25.44], [-13.64, -7.46, 27.18], [-1.22, 1.46, 27.18], [-11.43, -6.16, 27.14], [-10.6, -3.0, 7.27], [-8.63, -1.59, 7.01], [-12.57, -4.43, 7.01], [-7.42, -3.01, 8.75], [-9.55, -4.51, 8.88], [-7.38, -7.52, 8.88], [-5.28, -6.02, 8.78], [-12.7, -4.45, 10.61], [-8.5, -1.57, 10.61], [-10.6, -3.01, 10.73], [-7.42, -3.01, 12.49], [-7.39, -7.59, 12.55], [-9.53, -4.45, 12.55], [-8.46, -6.02, 14.28], [-8.45, -1.55, 14.33], [-12.75, -4.47, 14.33], [-10.6, -3.01, 14.39], [-9.47, -4.54, 16.12], [-7.45, -7.5, 16.12], [-7.42, -3.01, 16.18], [-8.46, -6.02, 18.0], [-12.78, -4.49, 18.06], [-8.42, -1.53, 18.06], [-11.65, -6.02, 19.8], [-7.42, -7.48, 19.85], [-9.5, -4.56, 19.85], [-9.51, -9.03, 19.9], [-8.49, -1.44, 21.63], [-12.72, -4.58, 21.63], [-8.46, -6.02, 21.69], [-11.64, -6.04, 23.48], [-9.48, -4.68, 23.61], [-7.3, -7.6, 23.54], [-10.44, -3.11, 25.29], [-12.56, -4.6, 25.51], [-8.41, -1.49, 25.22], [-8.38, -6.23, 25.32], [-7.01, -7.68, 27.18], [-9.33, -4.78, 27.13], [-9.51, -0.04, 26.8], [-6.75, -5.18, 40.81], [-7.44, -2.99, 40.99], [-7.44, -2.99, 38.66], [-6.75, -5.18, 38.69], [-6.75, -5.18, 36.42], [-7.44, -2.99, 36.42], [-7.44, -2.99, 34.16], [-6.75, -5.18, 34.19], [-6.76, -5.18, 31.91], [-7.44, -2.99, 31.87], [-7.45, -2.99, 29.74], [-6.75, -5.16, 29.62], [-8.28, -7.91, 40.81], [-8.97, -5.73, 40.99], [-8.97, -5.72, 38.66], [-8.28, -7.91, 38.69], [-8.28, -7.91, 36.42], [-8.97, -5.72, 36.42], [-8.98, -5.72, 34.16], [-8.29, -7.91, 34.22], [-8.3, -7.87, 31.97], [-8.99, -5.7, 31.86], [-8.99, -5.66, 29.63], [-8.35, -7.9, 29.77], [-9.81, -10.65, 40.81], [-10.5, -8.46, 40.99], [-10.5, -8.46, 38.66], [-9.81, -10.65, 38.69], [-9.81, -10.65, 36.42], [-10.5, -8.46, 36.42], [-10.5, -8.45, 34.17], [-9.81, -10.65, 34.21], [-9.83, -10.66, 31.97], [-10.51, -8.45, 31.9], [-10.52, -8.49, 29.78], [-9.8, -10.63, 29.72], [-5.07, 4.67, 40.81], [-1.48, 0.84, 40.99], [-1.48, 0.84, 38.66], [-5.07, 4.67, 38.69], [-5.07, 4.67, 36.42], [-1.48, 0.84, 36.42], [-1.48, 0.84, 34.18], [-5.07, 4.67, 34.21], [-5.06, 4.68, 31.97], [-1.48, 0.83, 31.91], [-1.44, 0.85, 29.7], [-5.08, 4.64, 29.72], [-6.6, 1.94, 40.81], [-3.0, -1.9, 40.99], [-3.01, -1.89, 38.66], [-6.6, 1.93, 38.69], [-6.6, 1.94, 36.42], [-3.01, -1.89, 36.42], [-3.01, -1.9, 34.17], [-6.6, 1.93, 34.22], [-6.59, 1.89, 31.97], [-2.99, -1.92, 31.9], [-2.96, -1.97, 29.79], [-6.54, 1.92, 29.77], [-8.13, -0.8, 40.81], [-4.53, -4.63, 40.99], [-4.54, -4.63, 38.66], [-8.13, -0.8, 38.69], [-8.13, -0.8, 36.42], [-4.54, -4.63, 36.42], [-4.54, -4.64, 34.17], [-8.13, -0.8, 34.18], [-8.13, -0.8, 31.91], [-4.53, -4.65, 31.89], [-4.48, -4.63, 29.7], [-8.14, -0.82, 29.6], [-9.66, -3.54, 40.81], [-10.34, -1.35, 40.99], [-10.35, -1.35, 38.66], [-9.66, -3.54, 38.69], [-9.66, -3.54, 36.42], [-10.35, -1.35, 36.42], [-10.35, -1.34, 34.17], [-9.66, -3.53, 34.21], [-9.67, -3.53, 31.96], [-10.36, -1.33, 31.89], [-10.42, -1.35, 29.71], [-9.7, -3.48, 29.78], [-11.19, -6.27, 40.81], [-11.87, -4.08, 40.99], [-11.88, -4.08, 38.66], [-11.19, -6.27, 38.69], [-11.19, -6.27, 36.42], [-11.88, -4.08, 36.42], [-11.88, -4.08, 34.17], [-11.19, -6.27, 34.17], [-11.2, -6.26, 31.89], [-11.89, -4.07, 31.9], [-11.92, -4.02, 29.79], [-11.23, -6.26, 29.49], [-2.16, 3.03, 40.81], [-13.4, -6.82, 40.99], [-13.4, -6.82, 38.66], [-2.16, 3.03, 38.69], [-2.17, 3.03, 36.42], [-13.4, -6.82, 36.42], [-13.41, -6.81, 34.18], [-2.17, 3.03, 34.22], [-2.17, 3.03, 31.98], [-13.4, -6.82, 31.91], [-13.45, -6.83, 29.69], [-2.17, 3.02, 29.8], [-3.69, 0.29, 40.81], [-4.38, 2.48, 40.99], [-4.38, 2.48, 38.66], [-3.69, 0.29, 38.69], [-3.7, 0.29, 36.42], [-4.38, 2.48, 36.42], [-4.38, 2.47, 34.17], [-3.69, 0.29, 34.17], [-3.69, 0.28, 31.89], [-4.38, 2.47, 31.9], [-4.37, 2.51, 29.78], [-3.65, 0.27, 29.49], [-5.22, -2.44, 40.81], [-5.91, -0.25, 40.99], [-5.91, -0.25, 38.66], [-5.22, -2.44, 38.69], [-5.22, -2.44, 36.42], [-5.91, -0.25, 36.42], [-5.91, -0.26, 34.16], [-5.22, -2.45, 34.21], [-5.22, -2.45, 31.96], [-5.9, -0.28, 31.85], [-5.9, -0.32, 29.62], [-5.19, -2.51, 29.78]], "relaxed_positions_A": [[-4.23, -3.0, 7.27], [-2.26, -1.59, 7.01], [-6.2, -4.43, 7.01], [-5.33, 3.01, 8.75], [-7.46, 1.5, 8.88], [-5.29, -1.5, 8.88], [-3.19, 0.0, 8.78], [-6.33, -4.45, 10.61], [-2.13, -1.57, 10.61], [-4.23, -3.01, 10.73], [-5.33, 3.01, 12.49], [-5.3, -1.57, 12.55], [-7.44, 1.57, 12.55], [-6.37, 0.0, 14.28], [-2.08, -1.55, 14.33], [-6.38, -4.47, 14.33], [-4.23, -3.01, 14.39], [-7.38, 1.48, 16.12], [-5.36, -1.48, 16.12], [-5.33, 3.01, 16.18], [-6.37, 0.0, 18.0], [-6.41, -4.49, 18.06], [-2.05, -1.53, 18.06], [-5.27, -6.02, 19.8], [-5.33, -1.46, 19.85], [-7.41, 1.46, 19.85], [-7.42, -3.01, 19.9], [-2.12, -1.44, 21.63], [-6.34, -4.58, 21.63], [-6.37, 0.0, 21.69], [-9.56, -0.0, 23.4], [-7.53, 1.58, 23.52], [-5.34, -1.36, 23.59], [-4.38, -2.91, 25.3], [-6.4, -4.55, 25.24], [-2.28, -1.4, 25.52], [-6.44, 0.2, 25.31], [-5.51, -1.27, 27.13], [-7.76, 1.63, 27.16], [-3.42, 0.16, 27.14], [-12.69, -9.02, 7.27], [-10.72, -7.61, 7.01], [-4.11, 1.59, 7.01], [-9.51, -9.03, 8.75], [-1.09, 1.5, 8.88], [-13.75, -7.52, 8.88], [-11.65, -6.02, 8.78], [-4.24, 1.57, 10.61], [-10.59, -7.59, 10.61], [-2.14, 3.01, 10.73], [-9.51, -9.03, 12.49], [-3.21, 4.45, 12.55], [-11.62, -10.47, 12.55], [0.0, 0.0, 14.28], [-10.54, -7.57, 14.33], [-4.29, 1.55, 14.33], [-2.14, 3.01, 14.39], [-11.56, -10.55, 16.12], [-3.27, 4.54, 16.12], [-9.51, -9.03, 16.18], [0.0, 0.0, 18.0], [-4.32, 1.53, 18.06], [-10.51, -7.54, 18.06], [-3.19, 0.0, 19.8], [-3.24, 4.56, 19.85], [-1.04, 1.46, 19.85], [-5.33, 3.01, 19.9], [-10.58, -7.46, 21.63], [-4.26, 1.44, 21.63], [0.0, 0.0, 21.69], [-3.19, 0.03, 23.49], [-1.07, 1.44, 23.62], [-13.77, -7.45, 23.62], [-12.7, -9.02, 25.31], [-4.3, 1.62, 25.35], [-10.54, -7.63, 25.36], [-0.01, 0.01, 25.43], [-13.65, -7.48, 27.18], [-1.2, 1.47, 27.18], [-11.43, -6.16, 27.14], [-10.6, -3.0, 7.27], [-8.63, -1.59, 7.01], [-12.57, -4.43, 7.01], [-7.42, -3.01, 8.75], [-9.55, -4.51, 8.88], [-7.38, -7.52, 8.88], [-5.28, -6.02, 8.78], [-12.7, -4.45, 10.61], [-8.5, -1.57, 10.61], [-10.6, -3.01, 10.73], [-7.42, -3.01, 12.49], [-7.39, -7.59, 12.55], [-9.53, -4.45, 12.55], [-8.46, -6.02, 14.28], [-8.45, -1.55, 14.33], [-12.75, -4.47, 14.33], [-10.6, -3.01, 14.39], [-9.47, -4.54, 16.12], [-7.45, -7.5, 16.12], [-7.42, -3.01, 16.18], [-8.46, -6.02, 18.0], [-12.78, -4.49, 18.06], [-8.42, -1.53, 18.06], [-11.65, -6.02, 19.8], [-7.42, -7.48, 19.85], [-9.5, -4.56, 19.85], [-9.51, -9.03, 19.9], [-8.49, -1.44, 21.63], [-12.72, -4.58, 21.63], [-8.46, -6.02, 21.69], [-11.64, -6.04, 23.49], [-9.49, -4.66, 23.59], [-7.31, -7.6, 23.52], [-10.46, -3.11, 25.29], [-12.56, -4.61, 25.51], [-8.43, -1.48, 25.23], [-8.4, -6.22, 25.31], [-7.07, -7.65, 27.16], [-9.33, -4.74, 27.13], [-9.55, -0.01, 26.8], [-6.75, -5.18, 40.8], [-7.43, -2.99, 40.98], [-7.44, -2.99, 38.65], [-6.75, -5.18, 38.68], [-6.75, -5.18, 36.41], [-7.44, -2.99, 36.41], [-7.44, -2.99, 34.13], [-6.76, -5.17, 34.2], [-6.75, -5.2, 31.92], [-7.44, -2.99, 31.84], [-7.44, -3.0, 29.73], [-6.77, -5.15, 29.65], [-8.28, -7.92, 40.8], [-8.96, -5.73, 40.98], [-8.97, -5.73, 38.65], [-8.28, -7.92, 38.68], [-8.28, -7.92, 36.41], [-8.97, -5.73, 36.41], [-8.96, -5.73, 34.13], [-8.28, -7.92, 34.22], [-8.3, -7.87, 31.97], [-8.98, -5.7, 31.83], [-8.99, -5.69, 29.61], [-8.35, -7.91, 29.77], [-9.8, -10.65, 40.8], [-10.49, -8.47, 40.98], [-10.49, -8.46, 38.65], [-9.81, -10.65, 38.68], [-9.81, -10.65, 36.41], [-10.5, -8.46, 36.41], [-10.5, -8.46, 34.14], [-9.81, -10.64, 34.22], [-9.82, -10.67, 31.97], [-10.5, -8.46, 31.86], [-10.51, -8.49, 29.74], [-9.79, -10.63, 29.73], [-5.07, 4.67, 40.8], [-1.47, 0.84, 40.98], [-1.47, 0.84, 38.65], [-5.07, 4.66, 38.68], [-5.07, 4.67, 36.41], [-1.47, 0.84, 36.41], [-1.46, 0.83, 34.15], [-5.06, 4.66, 34.22], [-5.06, 4.68, 31.97], [-1.48, 0.84, 31.88], [-1.44, 0.83, 29.68], [-5.08, 4.64, 29.73], [-6.59, 1.93, 40.8], [-3.0, -1.9, 40.98], [-3.0, -1.9, 38.65], [-6.59, 1.93, 38.68], [-6.6, 1.93, 36.41], [-3.0, -1.9, 36.41], [-3.01, -1.9, 34.14], [-6.6, 1.93, 34.22], [-6.58, 1.88, 31.97], [-2.98, -1.92, 31.86], [-2.96, -1.96, 29.75], [-6.53, 1.92, 29.77], [-8.12, -0.8, 40.8], [-4.53, -4.64, 40.98], [-4.53, -4.63, 38.65], [-8.12, -0.81, 38.68], [-8.13, -0.81, 36.41], [-4.53, -4.64, 36.41], [-4.52, -4.65, 34.14], [-8.12, -0.82, 34.2], [-8.13, -0.79, 31.92], [-4.53, -4.64, 31.86], [-4.48, -4.64, 29.67], [-8.1, -0.84, 29.64], [-9.65, -3.54, 40.8], [-10.34, -1.35, 40.98], [-10.34, -1.35, 38.65], [-9.65, -3.54, 38.68], [-9.65, -3.54, 36.41], [-10.34, -1.35, 36.41], [-10.35, -1.34, 34.14], [-9.66, -3.54, 34.22], [-9.66, -3.53, 31.96], [-10.34, -1.35, 31.87], [-10.39, -1.35, 29.67], [-9.69, -3.48, 29.78], [-11.18, -6.28, 40.8], [-11.87, -4.09, 40.98], [-11.87, -4.09, 38.65], [-11.18, -6.28, 38.68], [-11.18, -6.28, 36.41], [-11.87, -4.09, 36.41], [-11.87, -4.09, 34.14], [-11.18, -6.27, 34.18], [-11.19, -6.26, 31.87], [-11.89, -4.07, 31.86], [-11.91, -4.03, 29.75], [-11.22, -6.26, 29.51], [-2.16, 3.02, 40.8], [-13.4, -6.82, 40.98], [-13.4, -6.82, 38.65], [-2.16, 3.02, 38.68], [-2.16, 3.02, 36.41], [-13.4, -6.82, 36.41], [-13.41, -6.81, 34.15], [-2.16, 3.02, 34.22], [-2.16, 3.02, 31.97], [-13.39, -6.83, 31.88], [-13.43, -6.82, 29.67], [-2.16, 3.02, 29.8], [-3.69, 0.29, 40.8], [-4.38, 2.48, 40.98], [-4.38, 2.48, 38.65], [-3.69, 0.29, 38.68], [-3.69, 0.29, 36.41], [-4.38, 2.48, 36.41], [-4.37, 2.47, 34.14], [-3.69, 0.28, 34.18], [-3.68, 0.27, 31.87], [-4.37, 2.47, 31.85], [-4.37, 2.5, 29.74], [-3.65, 0.28, 29.51], [-5.22, -2.45, 40.8], [-5.9, -0.26, 40.98], [-5.91, -0.26, 38.65], [-5.22, -2.45, 38.68], [-5.22, -2.45, 36.41], [-5.91, -0.26, 36.41], [-5.91, -0.26, 34.13], [-5.22, -2.45, 34.22], [-5.22, -2.46, 31.96], [-5.89, -0.28, 31.83], [-5.88, -0.3, 29.61], [-5.18, -2.51, 29.78]], "largest_force_eV_per_A": 0.039}, "notes_on_the_results": {"warnings": ["The Fermi level has reached r²SCAN's own conduction band, whose carriers hold it back, so the barriers are less sure. The edges are read just behind the relaxed atoms."]}, "run_times": ["structure search with the learned potential PET-MAD and D3 (252 atoms): 226 s on 16 vCPUs (Intel Xeon).", "r²SCAN+rVV10 potentials and edges of a bulk crystal in our DFT code (20 atoms): 6 s on 16 vCPUs (AMD EPYC).", "HSE06 band edges of a bulk crystal in our DFT code (20 atoms): 10 s on 60 vCPUs (AMD EPYC).", "r²SCAN+rVV10 relaxation of a slab in our DFT code, 3 runs (120 to 252 atoms): 59 to 1,224 s each on 16 vCPUs (Intel Xeon).", "r²SCAN+rVV10 single point of a slab in our DFT code (252 atoms): 432 s on 60 vCPUs (Intel Xeon).", "r²SCAN+rVV10 single point of a slab in our DFT code, 2 runs (120 to 132 atoms): 211 to 367 s each on 16 vCPUs (Intel Xeon)."]}